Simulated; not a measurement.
{"material": "P6₃/mmc VP(10-10) on P-42₁m AgYTe₂(001)", "family": "metals on semiconductors and insulators", "design": {"substrate": "AgYTe2", "film": "VP", "fit": 1}, "method": "One abrupt interface between two stoichiometric slabs in vacuum, at 0 K, with the film strained to the substrate. Indices are on the axes of each space group's standard setting. Each crystal was relaxed beforehand in r²SCAN+rVV10 in VASP. The learned potential PET-MAD ranked its faces and endings, and with D3 chose the arrangement, and but for magnetic metals and some other magnets set the film's thinning and inner displacements and each slab's far face, which DFT holds as they are. r²SCAN+rVV10 in our DFT code (PAW, 480 eV, dipole correction) relaxed up to 6 Å on each side of the interface, and the same atoms of each slab alone, for up to three pairs of endings. The values are those of the pair with the highest work of separation less the cost of its two cuts, which is the potential's less what the bare slabs gain in DFT. Band edges are those of the unstrained bulk crystals in HSE06, plus any spin–orbit shift from r²SCAN in VASP, lined up by the atoms' potentials in each slab's middle, and followed to the interface along any field there.", "check_against_measurements": {"summary": "The barriers were compared with published measurements on 249 pairs, whatever face was measured and with a pair's two barriers related by its measured gap, and were 0.45 eV off for electrons and 0.53 for holes (root mean square), with the largest misses on wide gaps. Their differences between two substrates under one metal beat predicting none, though for electrons only narrowly without the gaps of over 5 eV, but those between two metals on one substrate didn't: they were 0.44 eV off against 0.38, though 70% of those measured at 0.2 eV or more had the right sign. The works were compared with those of 62 pairs, mostly from liquid drops on ceramics or glass and then raised by 28% (the median by which the solid metals' calculated surface energies exceed their liquids' measured surface tensions), and were 0.76 J/m² too high on average, most of all on nitrides, SiC and diamond, and their differences were worse than predicting none (1.04 against 0.54 J/m²). The dipole is unchecked. Where two metals' barriers were calculated to differ by 0.65 eV or more, the measured difference was typically a third of that, so a ranking of metals is the calculation's, and may not hold in real contacts. The 25 electron barriers that were calculated at 0.6 eV or less, with 1.5 eV or more for holes, were 0.5 eV too low on average. About a fifth of the library was added after this comparison: most of its magnets, ordered alloys and semimetals, every crystal of over 24 atoms, and those with Pr, Nd or a noble gas. Eleven electron barriers with those metals, seven of them Cr's, were then 0.77 eV off, or 0.43 without Cr on BN, which was 2.2 eV too low. Three more were stopped unfinished.", "properties": {"electron barrier": {"bar": "missed, with an error in a change of substrate of 0.63 eV, against a bar of 0.40 and 1.31 for predicting no change", "least_change_taken_as_resolved": "0.65 eV"}, "hole barrier": {"bar": "missed, with an error in a change of substrate of 0.80 eV, against a bar of 0.40 and 1.71 for predicting no change", "least_change_taken_as_resolved": "0.8 eV"}}, "failed": {"a barrier's change between two metals on one substrate": "an error of 0.44 eV, against a bar of 0.40 and 0.38 for predicting no change", "work of separation": "an error in a change of 1.04 J/m², against a bar of 0.45 and 0.54 for predicting no change"}}, "known_limit": "Against measurements of liquid metals on crystals with a gap, this method's works of separation did worse than predicting no change. They are those of ideal, clean faces, and can be many times the measured ones, above all on diamond, SiC and nitrides.", "warnings": ["Nothing tests how far the two crystals would react in time, or whether this interface could be grown. Other faces, endings or oxygen contents can give very different values."], "caution": "Some of these results are doubtful; see the notes after them.", "substrate": {"formula": "AgYTe2", "space_group": "P-42_1m", "lattice_lengths_A": [7.124, 7.124, 4.634], "face": "(001)", "cells_in_the_ending": 1, "outer_planes_before_relaxing": "Te₂, Y at 0.4 Å, Ag₂ at 1.3 Å, Y at 2.3 Å", "on_the_relaxed_bare_face": "each element's outermost atom lies at a depth of 0.0 Å for Te, 0.9 Å for Y and 1.4 Å for Ag", "hse06_gap_eV": 1.44, "r2scan_rvv10_gap_without_spin_orbit_coupling_eV": 1.08, "spin_orbit_coupling_included": true, "bare_ionisation_energy_eV": 5.09, "bare_electron_affinity_eV": 3.65}, "film": {"formula": "VP", "space_group": "P6_3/mmc", "lattice_lengths_A": [3.137, 3.137, 6.195], "face": "(10-10)", "cells_in_the_ending": 1, "outer_planes_before_relaxing": "P, V₂ at 0.9 Å, P at 1.8 Å, P at 2.7 Å", "on_the_relaxed_bare_face": "each element's outermost atom lies at a depth of 0.0 Å for P and 1.0 Å for V", "note": "The lattice lengths are the unstrained crystal's, and the bare levels the strained film's.", "bare_work_function_eV": 4.84}, "fit": "5 cells of VP(10-10) on 2 of AgYTe₂(001), with [1-21-3] along [100], in 101.5 Å² and 180 atoms; the film is strained by +2.9% and +1.6% in the plane and −2.1% along its normal", "values": {"electron_barrier_eV": 0.83, "hole_barrier_eV": 0.61, "work_of_separation_J_per_m2": 0.88, "shortest_distance_across_A": 2.58, "interface_dipole_eV": 0.36}, "standard_errors": {}, "definitions": {"electron_barrier_eV": "The substrate's conduction edge less the Fermi level.", "hole_barrier_eV": "The Fermi level less the substrate's valence edge.", "work_of_separation_J_per_m2": "The energy to part the interface into two relaxed slabs, with the film still strained.", "shortest_distance_across_A": "The shortest distance between an atom of the substrate and one of the film.", "interface_dipole_eV": "How far joining raises the film's levels against the substrate's, from where a common vacuum level puts them."}, "search": ["the learned potential PET-MAD, with D3's dispersion, relaxed 32 placings, and has a work of separation of 0.95 J/m² for this one", "AgYTe₂ ends, before relaxing and in one cell of its face, in Te₂, Y at 0.4 Å, Ag₂ at 1.3 Å, Y at 2.3 Å", "VP ends, before relaxing and in one cell of its face, in P, V₂ at 0.9 Å, P at 1.8 Å, P at 2.7 Å"], "other_endings": [], "bonding": "shortest distance across 2.58 Å (P–Ag, the film's atom first); contacts within 1.17 times their covalent radii and 0.7 Å of both atoms' shortest: P–Ag 2.0 per nm² at 2.58–2.60 Å, V–Te 7.9 per nm² at 2.64–3.28 Å, P–Y 4.9 per nm² at 2.74–2.82 Å, V–Ag 2.0 per nm² at 3.13–3.20 Å, V–Y 2.0 per nm² at 3.36–3.37 Å", "structure": {"cell_A": [[7.124, 0.0, 0.0], [0.0, 14.249, 0.0], [0.0, 0.0, 48.0]], "symbols": "Te Te Y Ag Ag Y Te Te Te Te Y Ag Ag Y Te Te Te Te Y Ag Ag Y Te Te Te Te Y Ag Ag Y Te Te Te Te Y Ag Ag Y Te Te Te Te Y Ag Ag Y Te Te Te Te Y Ag Ag Y Te Te Te Te Y Ag Ag Y Te Te Te Te Y Ag Ag Y Te Te Te Te Y Ag Ag Y Te Te P V V P P V V P P V V P P V V P P V V P P V V P P V V P P V V P P V V P P V V P P V V P P V V P P V V P P V V P P V V P P V V P P V V P P V V P P V V P P V V P P V V P P V V P P V V P P V V P P V V P", "substrate_atoms": 80, "positions_from_the_learned_potential_A": [[2.02, 1.55, 6.52], [5.11, 5.59, 6.52], [7.12, 3.57, 7.38], [0.0, 0.0, 7.88], [3.56, 3.57, 7.87], [3.56, 0.0, 8.68], [1.51, 5.08, 9.35], [5.61, 2.05, 9.35], [2.12, 1.44, 11.21], [5.0, 5.68, 11.21], [0.0, 3.56, 11.6], [0.0, 0.0, 12.54], [3.56, 3.56, 12.54], [3.56, 0.0, 13.47], [1.44, 5.0, 13.86], [5.68, 2.12, 13.86], [2.12, 1.44, 15.85], [5.0, 5.68, 15.85], [0.0, 3.56, 16.23], [0.0, 0.0, 17.17], [3.56, 3.56, 17.17], [3.56, 0.0, 18.11], [1.44, 5.0, 18.49], [5.68, 2.12, 18.49], [2.12, 1.44, 20.48], [5.0, 5.68, 20.48], [0.0, 3.56, 20.87], [0.0, 0.0, 21.8], [3.56, 3.56, 21.8], [3.56, 0.0, 22.74], [1.39, 5.06, 23.06], [5.74, 2.06, 23.08], [2.52, 1.81, 24.94], [4.62, 5.36, 24.96], [0.0, 3.59, 25.28], [0.44, 14.09, 25.42], [3.54, 3.6, 27.03], [4.63, 0.56, 26.96], [6.9, 5.37, 27.65], [0.24, 1.84, 27.65], [2.02, 8.68, 6.52], [5.11, 12.71, 6.52], [7.12, 10.69, 7.38], [0.0, 7.13, 7.88], [3.56, 10.69, 7.87], [3.56, 7.13, 8.68], [1.51, 12.2, 9.35], [5.61, 9.18, 9.35], [2.12, 8.57, 11.21], [5.0, 12.81, 11.21], [0.0, 10.69, 11.6], [0.0, 7.12, 12.54], [3.56, 10.69, 12.54], [3.56, 7.12, 13.47], [1.44, 12.13, 13.86], [5.68, 9.24, 13.86], [2.12, 8.57, 15.85], [5.0, 12.81, 15.85], [0.0, 10.69, 16.23], [0.0, 7.12, 17.17], [3.56, 10.69, 17.17], [3.56, 7.12, 18.11], [1.44, 12.13, 18.49], [5.68, 9.24, 18.49], [2.12, 8.57, 20.48], [5.0, 12.81, 20.48], [0.0, 10.69, 20.87], [0.0, 7.12, 21.8], [3.56, 10.69, 21.8], [3.56, 7.12, 22.74], [1.45, 12.13, 23.2], [5.67, 9.25, 23.17], [1.95, 8.75, 24.95], [5.14, 12.61, 25.03], [0.09, 10.76, 26.22], [6.63, 7.42, 25.54], [3.69, 10.87, 27.49], [2.52, 6.66, 26.96], [2.06, 13.04, 27.69], [5.04, 8.51, 27.7], [2.87, 12.18, 41.48], [0.85, 12.96, 40.46], [3.47, 0.02, 40.46], [5.72, 13.61, 39.86], [2.16, 13.61, 38.72], [1.42, 11.46, 37.93], [4.32, 12.91, 37.93], [6.44, 12.19, 37.08], [2.87, 12.18, 36.17], [0.74, 12.9, 35.3], [3.58, 0.07, 35.3], [5.72, 13.61, 34.43], [2.16, 13.62, 33.52], [1.47, 11.48, 32.67], [4.29, 12.89, 32.68], [6.45, 12.18, 31.87], [2.89, 12.17, 30.85], [0.72, 12.83, 30.12], [3.63, 0.06, 30.09], [5.7, 13.5, 29.11], [4.3, 9.33, 41.48], [2.28, 10.11, 40.46], [4.9, 11.42, 40.46], [0.02, 10.76, 39.86], [3.59, 10.76, 38.72], [2.85, 8.61, 37.93], [5.75, 10.06, 37.93], [0.74, 9.34, 37.08], [4.3, 9.33, 36.17], [2.16, 10.05, 35.3], [5.01, 11.47, 35.3], [0.02, 10.76, 34.43], [3.58, 10.76, 33.53], [2.88, 8.63, 32.67], [5.7, 10.04, 32.67], [0.73, 9.34, 31.85], [4.27, 9.36, 30.85], [2.08, 10.04, 30.16], [5.09, 11.49, 30.19], [0.02, 10.76, 29.03], [5.72, 6.48, 41.48], [3.7, 7.26, 40.46], [6.32, 8.57, 40.46], [1.45, 7.91, 39.86], [5.01, 7.91, 38.72], [4.27, 5.76, 37.93], [0.05, 7.21, 37.93], [2.16, 6.49, 37.08], [5.72, 6.48, 36.17], [3.59, 7.2, 35.3], [6.43, 8.62, 35.3], [1.45, 7.91, 34.43], [5.01, 7.9, 33.52], [4.32, 5.78, 32.65], [0.01, 7.19, 32.66], [2.18, 6.5, 31.81], [5.73, 6.5, 30.8], [3.54, 7.23, 30.07], [6.45, 8.69, 30.11], [1.46, 8.01, 29.09], [0.02, 3.63, 41.48], [5.12, 4.41, 40.46], [0.62, 5.72, 40.46], [2.87, 5.06, 39.86], [6.44, 5.06, 38.72], [5.7, 2.91, 37.93], [1.47, 4.36, 37.93], [3.59, 3.64, 37.08], [0.02, 3.63, 36.17], [5.01, 4.35, 35.3], [0.73, 5.77, 35.3], [2.87, 5.06, 34.43], [6.44, 5.06, 33.51], [5.73, 2.93, 32.64], [1.44, 4.35, 32.64], [3.59, 3.64, 31.84], [0.02, 3.63, 30.79], [4.98, 4.33, 30.14], [0.81, 5.81, 30.06], [2.94, 5.03, 29.13], [1.45, 0.78, 41.48], [6.55, 1.56, 40.46], [2.05, 2.87, 40.46], [4.3, 2.21, 39.86], [0.74, 2.21, 38.72], [7.12, 0.06, 37.93], [2.9, 1.51, 37.93], [5.01, 0.79, 37.08], [1.45, 0.79, 36.17], [6.43, 1.5, 35.3], [2.16, 2.92, 35.3], [4.3, 2.21, 34.43], [0.73, 2.22, 33.51], [0.03, 0.09, 32.66], [2.85, 1.49, 32.65], [4.99, 0.77, 31.82], [1.43, 0.77, 30.8], [6.35, 1.45, 30.07], [2.21, 2.94, 30.14], [4.23, 2.23, 29.13]], "relaxed_positions_A": [[2.02, 1.55, 6.52], [5.11, 5.59, 6.52], [7.12, 3.57, 7.38], [0.0, 0.0, 7.88], [3.56, 3.57, 7.87], [3.56, 0.0, 8.68], [1.51, 5.08, 9.35], [5.61, 2.05, 9.35], [2.12, 1.44, 11.21], [5.0, 5.68, 11.21], [0.0, 3.56, 11.6], [0.0, 0.0, 12.54], [3.56, 3.56, 12.54], [3.56, 0.0, 13.47], [1.44, 5.0, 13.86], [5.68, 2.12, 13.86], [2.12, 1.44, 15.85], [5.0, 5.68, 15.85], [0.0, 3.56, 16.23], [0.0, 0.0, 17.17], [3.56, 3.56, 17.17], [3.56, 0.0, 18.11], [1.44, 5.0, 18.49], [5.68, 2.12, 18.49], [2.12, 1.44, 20.48], [5.0, 5.68, 20.48], [0.0, 3.56, 20.87], [0.0, 0.0, 21.8], [3.56, 3.56, 21.8], [3.56, 0.0, 22.74], [1.36, 5.09, 23.07], [5.77, 2.04, 23.09], [2.53, 1.82, 24.92], [4.6, 5.34, 24.95], [0.01, 3.59, 25.29], [0.48, 14.03, 25.35], [3.56, 3.6, 27.07], [4.69, 0.57, 26.95], [6.85, 5.38, 27.66], [0.32, 1.84, 27.67], [2.02, 8.68, 6.52], [5.11, 12.71, 6.52], [7.12, 10.69, 7.38], [0.0, 7.13, 7.88], [3.56, 10.69, 7.87], [3.56, 7.13, 8.68], [1.51, 12.2, 9.35], [5.61, 9.18, 9.35], [2.12, 8.57, 11.21], [5.0, 12.81, 11.21], [0.0, 10.69, 11.6], [0.0, 7.12, 12.54], [3.56, 10.69, 12.54], [3.56, 7.12, 13.47], [1.44, 12.13, 13.86], [5.68, 9.24, 13.86], [2.12, 8.57, 15.85], [5.0, 12.81, 15.85], [0.0, 10.69, 16.23], [0.0, 7.12, 17.17], [3.56, 10.69, 17.17], [3.56, 7.12, 18.11], [1.44, 12.13, 18.49], [5.68, 9.24, 18.49], [2.12, 8.57, 20.48], [5.0, 12.81, 20.48], [0.0, 10.69, 20.87], [0.0, 7.12, 21.8], [3.56, 10.69, 21.8], [3.56, 7.12, 22.74], [1.45, 12.13, 23.18], [5.68, 9.25, 23.17], [2.0, 8.81, 24.99], [5.14, 12.59, 25.04], [0.04, 10.71, 26.26], [6.64, 7.42, 25.42], [3.64, 10.8, 27.46], [2.47, 6.65, 26.95], [2.08, 13.02, 27.66], [5.06, 8.49, 27.66], [2.87, 12.18, 41.5], [0.85, 12.95, 40.48], [3.47, 0.01, 40.48], [5.72, 13.6, 39.88], [2.16, 13.6, 38.74], [1.42, 11.45, 37.95], [4.32, 12.9, 37.95], [6.43, 12.18, 37.09], [2.87, 12.18, 36.18], [0.73, 12.89, 35.31], [3.58, 0.07, 35.31], [5.72, 13.6, 34.44], [2.16, 13.61, 33.54], [1.46, 11.46, 32.67], [4.28, 12.89, 32.67], [6.44, 12.18, 31.86], [2.88, 12.15, 30.86], [0.71, 12.85, 30.12], [3.62, 0.02, 30.09], [5.7, 13.52, 29.14], [4.3, 9.33, 41.5], [2.27, 10.1, 40.48], [4.9, 11.41, 40.48], [0.02, 10.75, 39.88], [3.59, 10.75, 38.74], [2.85, 8.6, 37.95], [5.75, 10.05, 37.95], [0.73, 9.33, 37.09], [4.3, 9.33, 36.18], [2.16, 10.04, 35.31], [5.01, 11.46, 35.31], [0.02, 10.75, 34.44], [3.58, 10.75, 33.55], [2.89, 8.61, 32.67], [5.71, 10.04, 32.67], [0.73, 9.33, 31.85], [4.28, 9.35, 30.86], [2.09, 10.04, 30.16], [5.08, 11.46, 30.16], [0.02, 10.75, 29.08], [5.72, 6.48, 41.5], [3.7, 7.25, 40.48], [6.32, 8.56, 40.48], [1.45, 7.9, 39.88], [5.01, 7.9, 38.74], [4.27, 5.75, 37.95], [0.05, 7.2, 37.95], [2.16, 6.48, 37.09], [5.72, 6.48, 36.18], [3.58, 7.19, 35.31], [6.43, 8.61, 35.31], [1.45, 7.9, 34.44], [5.01, 7.9, 33.54], [4.31, 5.76, 32.65], [0.01, 7.18, 32.66], [2.17, 6.48, 31.82], [5.73, 6.49, 30.83], [3.55, 7.23, 30.09], [6.45, 8.65, 30.11], [1.47, 7.98, 29.13], [0.02, 3.63, 41.5], [5.12, 4.4, 40.48], [0.62, 5.71, 40.48], [2.87, 5.05, 39.88], [6.44, 5.05, 38.74], [5.69, 2.9, 37.95], [1.47, 4.35, 37.95], [3.58, 3.63, 37.09], [0.02, 3.63, 36.18], [5.01, 4.34, 35.31], [0.73, 5.76, 35.31], [2.87, 5.05, 34.44], [6.44, 5.05, 33.53], [5.73, 2.92, 32.65], [1.44, 4.34, 32.65], [3.58, 3.63, 31.83], [0.02, 3.62, 30.83], [4.98, 4.33, 30.14], [0.8, 5.8, 30.05], [2.92, 5.04, 29.13], [1.45, 0.78, 41.5], [6.55, 1.55, 40.48], [2.05, 2.86, 40.48], [4.3, 2.2, 39.88], [0.74, 2.2, 38.74], [7.12, 0.05, 37.95], [2.9, 1.5, 37.95], [5.01, 0.78, 37.09], [1.45, 0.78, 36.18], [6.43, 1.49, 35.31], [2.16, 2.91, 35.31], [4.3, 2.2, 34.44], [0.73, 2.21, 33.53], [0.03, 0.07, 32.66], [2.85, 1.49, 32.65], [4.99, 0.77, 31.83], [1.44, 0.76, 30.83], [6.37, 1.44, 30.06], [2.19, 2.92, 30.13], [4.25, 2.2, 29.13]], "largest_force_eV_per_A": 0.056}, "notes_on_the_results": {"warnings": ["The joined cell has rearranged, moving an atom of Te in AgYTe₂ by 1.8 Å, and another search could end elsewhere."]}, "run_times": ["structure search with the learned potential PET-MAD and D3 (180 atoms): 198 s on 16 vCPUs (AMD EPYC).", "r²SCAN+rVV10 potentials and edges of a bulk crystal in our DFT code (8 atoms): 6 s on 16 vCPUs (AMD EPYC).", "HSE06 band edges of a bulk crystal in our DFT code (8 atoms): 19 s on 16 vCPUs (AMD EPYC).", "r²SCAN+rVV10 relaxation of a slab in our DFT code, 3 runs (80 to 180 atoms): 82 to 595 s each on 16 vCPUs (Intel Xeon).", "r²SCAN+rVV10 single point of a slab in our DFT code (180 atoms): 429 s on 60 vCPUs (Intel Xeon).", "r²SCAN+rVV10 single point of a slab in our DFT code, 2 runs (80 to 100 atoms): 151 to 165 s each on 16 vCPUs (Intel Xeon)."]}